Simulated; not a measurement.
{"material": "Fm-3m ZrO₂(111) on Fm-3m PbSe(100)", "family": "junctions of semiconductors and insulators", "design": {"substrate": "PbSe", "film": "ZrO2 Fm-3m", "fit": 1}, "method": "One abrupt interface between two stoichiometric slabs in vacuum, at 0 K, with the film strained to the substrate. Indices are on the axes of each space group's standard setting. Each crystal was relaxed beforehand in r²SCAN+rVV10 in VASP. The learned potential PET-MAD ranked its faces and endings, and with D3 chose the arrangement, and but for magnetic metals and some other magnets set the film's thinning and inner displacements and each slab's far face, which DFT holds as they are. r²SCAN+rVV10 in our DFT code (PAW, 480 eV, dipole correction) relaxed up to 6 Å on each side of the interface, and the same atoms of each slab alone, for up to three pairs of endings. The values are those of the pair with the highest work of separation less the cost of its two cuts, which is the potential's less what the bare slabs gain in DFT. Band edges are those of the unstrained bulk crystals in HSE06, plus any spin–orbit shift, lined up by the atoms' potentials in each slab's middle, and followed to the interface along any field there. The spin–orbit shifts of PbSe are HSE06's own, on that build. They're how far the whole zone's edges move, against the mean potential, when the coupling is turned on. The spin–orbit shifts of ZrO₂ are from r²SCAN in VASP.", "check_against_measurements": {"summary": "The valence offsets were compared with published measurements on 103 pairs, whatever face was measured, and the conduction offsets on 40, many of them derived from measured gaps. They were 0.91 and 0.93 eV off (root mean square). Half of the valence offsets were within 0.38 eV, but 19 missed by over 1 eV, and the worst by 3.9 eV. Sorted afterwards, those with a face that is said to be made neutral by a partly filled plane, or with a warning of a field, did no better than predicting no change, and those with a gap of over 6 eV were about 1.2 eV off. The work and the dipole are unchecked. About a fifth of the library was added after this comparison: most of its magnets, ordered alloys and semimetals, every crystal of over 24 atoms, and those with Pr, Nd or a noble gas.", "properties": {"valence offset": {"bar": "missed, with a mean error in a change of 0.92 eV, against a bar of 0.35 and 1.76 for predicting no change", "least_change_taken_as_resolved": "0.95 eV"}, "conduction offset": {"bar": "missed, with a mean error in a change of 0.70 eV, against a bar of 0.35 and 1.42 for predicting no change", "least_change_taken_as_resolved": "0.95 eV"}}}, "known_limit": "Our DFT code often warns that a k-mesh, which is shifted off Γ, lacks the crystal's symmetry. For 107 bulk crystals with that warning, the HSE06 gaps were within 0.1 eV of VASP's. Its effect on the slabs is untested.", "warnings": ["Nothing tests how far the two crystals would react in time, or whether this interface could be grown. Other faces, endings or oxygen contents can give very different values."], "caution": "Some of these results are doubtful; see the notes after them.", "substrate": {"formula": "PbSe", "space_group": "Fm-3m", "lattice_lengths_A": [6.145, 6.145, 6.145], "face": "(100)", "cells_in_the_ending": 1, "outer_planes_before_relaxing": "PbSe, PbSe at 3.1 Å", "on_the_relaxed_bare_face": "each element's outermost atom lies at a depth of 0.0 Å for Se and 0.1 Å for Pb", "hse06_gap_eV": 0.15, "r2scan_rvv10_gap_without_spin_orbit_coupling_eV": 0.57, "spin_orbit_coupling_included": true, "bare_ionisation_energy_eV": 4.52, "bare_electron_affinity_eV": 4.37}, "film": {"formula": "ZrO2", "space_group": "Fm-3m", "lattice_lengths_A": [5.081, 5.081, 5.081], "face": "(111)", "cells_in_the_ending": 1, "outer_planes_before_relaxing": "O, Zr at 0.7 Å, O at 1.5 Å, O at 2.9 Å", "on_the_relaxed_bare_face": "each element's outermost atom lies at a depth of 0.0 Å for O and 0.8 Å for Zr", "note": "The lattice lengths are the unstrained crystal's, and the bare levels the strained film's.", "hse06_gap_eV": 5.0, "r2scan_rvv10_gap_without_spin_orbit_coupling_eV": 3.89, "spin_orbit_coupling_included": true, "bare_ionisation_energy_eV": 7.86, "bare_electron_affinity_eV": 2.87}, "fit": "5 cells of ZrO₂(111) on 3 of PbSe(100), with [1-21] along [001], in 56.6 Å² and 153 atoms; the film is strained by +2.6% and −1.2% in the plane and −0.5% along its normal", "values": {"valence_offset_eV": -3.03, "conduction_offset_eV": 1.81, "work_of_separation_J_per_m2": 0.47, "shortest_distance_across_A": 2.6, "interface_dipole_eV": 0.31, "alignment": "straddling (type I), with the lower conduction edge in PbSe and the higher valence edge in PbSe"}, "standard_errors": {}, "definitions": {"valence_offset_eV": "The film's valence edge less the substrate's.", "conduction_offset_eV": "The film's conduction edge less the substrate's.", "work_of_separation_J_per_m2": "The energy to part the interface into two relaxed slabs, with the film still strained.", "shortest_distance_across_A": "The shortest distance between an atom of the substrate and one of the film.", "interface_dipole_eV": "How far joining raises the film's levels against the substrate's, from where a common vacuum level puts them."}, "search": ["the learned potential PET-MAD, with D3's dispersion, relaxed 32 placings, and has a work of separation of 0.64 J/m² for this one", "PbSe ends, before relaxing and in one cell of its face, in PbSe, PbSe at 3.1 Å", "ZrO₂ ends, before relaxing and in one cell of its face, in O, Zr at 0.7 Å, O at 1.5 Å, O at 2.9 Å"], "other_endings": [], "bonding": "shortest distance across 2.60 Å (O–Pb, the film's atom first); contacts within 1.17 times their covalent radii and 0.7 Å of both atoms' shortest: Zr–Se 1.8 per nm² at 2.89 Å, Zr–Pb 1.8 per nm² at 3.68 Å", "structure": {"cell_A": [[4.345, 4.345, 0.0], [-8.69, 4.345, 0.0], [0.0, 0.0, 57.6]], "symbols": "Pb Se Pb Se Pb Se Pb Se Pb Se Pb Se Pb Se Pb Se Pb Se Pb Se Pb Se Pb Se Pb Se Pb Se Pb Se Pb Se Pb Se Pb Se Pb Se Pb Se Pb Se Pb Se Pb Se Pb Se O Zr O O Zr O O Zr O O Zr O O Zr O O Zr O O Zr O O Zr O O Zr O O Zr O O Zr O O Zr O O Zr O O Zr O O Zr O O Zr O O Zr O O Zr O O Zr O O Zr O O Zr O O Zr O O Zr O O Zr O O Zr O O Zr O O Zr O O Zr O O Zr O O Zr O O Zr O O Zr O O Zr O O Zr O O Zr O", "substrate_atoms": 48, "positions_from_the_learned_potential_A": [[-2.18, 6.52, 7.18], [-4.35, 4.34, 7.16], [-4.35, 4.34, 10.06], [-2.18, 6.51, 10.07], [-2.17, 6.52, 13.27], [-4.35, 4.35, 13.27], [-4.35, 4.35, 16.34], [-2.17, 6.52, 16.34], [-2.17, 6.52, 19.42], [-4.35, 4.35, 19.42], [-4.35, 4.35, 22.49], [-2.17, 6.52, 22.49], [-2.2, 6.55, 25.69], [-4.33, 4.34, 25.52], [-4.22, 4.46, 28.7], [-2.17, 6.56, 28.64], [2.17, 2.17, 7.18], [-4.35, 8.68, 7.16], [4.34, 4.34, 10.06], [2.17, 2.17, 10.07], [2.17, 2.17, 13.27], [0.0, 0.0, 13.27], [0.0, 0.0, 16.34], [2.17, 2.17, 16.34], [2.17, 2.17, 19.42], [0.0, 0.0, 19.42], [0.0, 0.0, 22.49], [2.17, 2.17, 22.49], [-6.47, 6.48, 25.69], [-8.68, 4.34, 25.53], [-8.52, 4.43, 28.7], [-6.45, 6.5, 28.61], [-2.18, 2.17, 7.18], [-0.0, 4.34, 7.16], [-0.0, 4.34, 10.06], [-2.18, 2.17, 10.07], [-2.17, 2.17, 13.27], [0.0, 4.35, 13.27], [0.0, 4.35, 16.34], [-2.17, 2.17, 16.34], [-2.17, 2.17, 19.42], [0.0, 4.35, 19.42], [0.0, 4.35, 22.49], [-2.17, 2.17, 22.49], [-2.19, 2.14, 25.7], [-0.03, 4.3, 25.69], [0.08, 4.4, 28.58], [-2.24, 2.1, 28.55], [0.93, 5.12, 50.44], [-0.46, 3.73, 49.65], [-1.09, 5.71, 48.92], [-0.46, 3.73, 47.51], [-1.05, 5.76, 46.78], [0.98, 5.18, 46.06], [-1.01, 5.79, 44.59], [1.01, 5.21, 43.86], [-0.44, 3.75, 43.13], [1.02, 5.21, 41.67], [-0.44, 3.76, 40.94], [-1.02, 5.78, 40.21], [-0.43, 3.76, 38.75], [-1.02, 5.79, 38.02], [1.0, 5.2, 37.29], [-0.99, 5.81, 35.81], [1.01, 5.2, 35.14], [-0.43, 3.77, 34.41], [1.1, 5.29, 33.05], [-0.38, 3.82, 32.32], [-0.84, 5.75, 31.47], [-6.02, 3.38, 50.44], [-3.07, 6.34, 49.65], [-3.7, 8.32, 48.92], [-3.07, 6.34, 47.51], [-8.0, 4.02, 46.78], [-5.97, 3.44, 46.06], [-7.96, 4.05, 44.59], [-5.94, 3.47, 43.86], [-3.05, 6.36, 43.13], [-5.93, 3.48, 41.67], [-3.04, 6.37, 40.94], [-7.98, 4.04, 40.21], [-3.04, 6.37, 38.75], [-7.97, 4.05, 38.02], [-5.95, 3.46, 37.29], [-7.93, 4.1, 35.83], [-5.93, 3.52, 35.1], [-3.01, 6.44, 34.34], [-6.02, 3.6, 32.66], [-2.91, 6.22, 32.18], [-8.17, 4.55, 31.13], [-2.54, 4.25, 50.44], [-3.94, 2.86, 49.65], [-4.56, 4.84, 48.92], [-3.94, 2.86, 47.51], [-4.52, 4.89, 46.78], [-2.49, 4.31, 46.06], [-4.49, 4.92, 44.59], [-2.47, 4.34, 43.86], [-3.92, 2.88, 43.13], [-2.46, 4.34, 41.67], [-3.91, 2.89, 40.94], [-4.5, 4.91, 40.21], [-3.91, 2.9, 38.75], [-4.49, 4.92, 38.02], [-2.47, 4.33, 37.29], [-4.44, 4.96, 35.83], [-2.46, 4.37, 35.16], [-4.0, 2.99, 34.3], [-2.39, 4.44, 33.03], [-3.84, 2.9, 32.2], [-4.02, 4.72, 31.13], [0.06, 1.65, 50.44], [3.01, 4.6, 49.65], [-1.96, 2.24, 48.92], [3.02, 4.6, 47.51], [-1.92, 2.28, 46.78], [0.11, 1.7, 46.06], [-1.88, 2.32, 44.59], [0.14, 1.73, 43.86], [3.03, 4.62, 43.13], [0.15, 1.74, 41.67], [3.04, 4.63, 40.94], [-1.89, 2.3, 40.21], [3.05, 4.63, 38.75], [-1.89, 2.31, 38.02], [0.14, 1.72, 37.29], [-1.89, 2.31, 35.77], [0.17, 1.73, 35.16], [3.13, 4.54, 34.31], [0.25, 1.8, 33.04], [3.05, 4.7, 32.22], [-1.79, 2.4, 31.59], [-5.15, 6.86, 50.44], [-6.54, 5.47, 49.65], [1.52, 3.1, 48.92], [-6.54, 5.47, 47.51], [1.56, 3.15, 46.78], [-5.1, 6.92, 46.06], [1.6, 3.19, 44.59], [-5.07, 6.95, 43.86], [-6.53, 5.49, 43.13], [-5.07, 6.95, 41.67], [-6.52, 5.5, 40.94], [1.58, 3.17, 40.21], [-6.51, 5.5, 38.75], [1.59, 3.18, 38.02], [-5.08, 6.94, 37.29], [1.62, 3.2, 35.81], [-5.02, 6.95, 35.1], [-6.43, 5.53, 34.34], [-4.93, 6.88, 32.66], [-6.66, 5.63, 32.19], [1.56, 3.35, 31.48]], "relaxed_positions_A": [[-2.18, 6.52, 7.18], [-4.35, 4.34, 7.16], [-4.35, 4.34, 10.06], [-2.18, 6.51, 10.07], [-2.17, 6.52, 13.27], [-4.35, 4.35, 13.27], [-4.35, 4.35, 16.34], [-2.17, 6.52, 16.34], [-2.17, 6.52, 19.42], [-4.35, 4.35, 19.42], [-4.35, 4.35, 22.49], [-2.17, 6.52, 22.49], [-2.23, 6.54, 25.51], [-4.37, 4.37, 25.55], [-4.37, 4.42, 28.63], [-2.33, 6.49, 28.93], [2.17, 2.17, 7.18], [-4.35, 8.68, 7.16], [4.34, 4.34, 10.06], [2.17, 2.17, 10.07], [2.17, 2.17, 13.27], [0.0, 0.0, 13.27], [0.0, 0.0, 16.34], [2.17, 2.17, 16.34], [2.17, 2.17, 19.42], [0.0, 0.0, 19.42], [0.0, 0.0, 22.49], [2.17, 2.17, 22.49], [-6.52, 6.53, 25.62], [-8.69, 4.35, 25.58], [-8.56, 4.48, 28.65], [-6.54, 6.51, 28.53], [-2.18, 2.17, 7.18], [-0.0, 4.34, 7.16], [-0.0, 4.34, 10.06], [-2.18, 2.17, 10.07], [-2.17, 2.17, 13.27], [0.0, 4.35, 13.27], [0.0, 4.35, 16.34], [-2.17, 2.17, 16.34], [-2.17, 2.17, 19.42], [0.0, 4.35, 19.42], [0.0, 4.35, 22.49], [-2.17, 2.17, 22.49], [-2.2, 2.18, 25.65], [-0.07, 4.37, 25.66], [0.05, 4.47, 28.58], [-2.32, 2.18, 28.55], [1.28, 5.11, 50.34], [-0.11, 3.72, 49.55], [-0.74, 5.7, 48.82], [-0.11, 3.72, 47.41], [-0.7, 5.75, 46.68], [1.33, 5.17, 45.96], [-0.66, 5.78, 44.49], [1.36, 5.19, 43.76], [-0.1, 3.74, 43.03], [1.37, 5.2, 41.57], [-0.09, 3.75, 40.84], [-0.68, 5.77, 40.11], [-0.08, 3.75, 38.65], [-0.67, 5.77, 37.92], [1.35, 5.19, 37.2], [-0.56, 5.83, 35.71], [1.38, 5.18, 35.04], [-0.15, 3.79, 34.27], [1.47, 5.29, 32.96], [0.01, 3.82, 32.2], [-0.35, 5.75, 31.27], [-5.67, 3.37, 50.34], [-2.72, 6.33, 49.55], [-3.35, 8.31, 48.82], [-2.72, 6.33, 47.41], [-7.65, 4.01, 46.68], [-5.62, 3.43, 45.96], [-7.61, 4.04, 44.49], [-5.59, 3.46, 43.76], [-2.7, 6.35, 43.03], [-5.59, 3.46, 41.57], [-2.7, 6.35, 40.84], [-7.63, 4.03, 40.11], [-2.69, 6.36, 38.65], [-7.62, 4.04, 37.92], [-5.6, 3.45, 37.2], [-7.54, 4.16, 35.71], [-5.58, 3.49, 34.96], [-2.69, 6.36, 34.5], [-5.77, 3.41, 32.73], [-2.61, 6.31, 31.81], [-7.7, 4.49, 31.1], [-2.2, 4.24, 50.34], [-3.59, 2.85, 49.55], [-4.22, 4.83, 48.82], [-3.59, 2.85, 47.41], [-4.18, 4.88, 46.68], [-2.14, 4.3, 45.96], [-4.14, 4.91, 44.49], [-2.12, 4.33, 43.76], [-3.57, 2.87, 43.03], [-2.11, 4.33, 41.57], [-3.57, 2.88, 40.84], [-4.15, 4.9, 40.11], [-3.56, 2.88, 38.65], [-4.14, 4.91, 37.92], [-2.12, 4.32, 37.2], [-4.15, 4.89, 35.79], [-2.13, 4.42, 35.0], [-3.57, 3.04, 34.16], [-2.07, 4.58, 32.76], [-3.45, 2.88, 32.09], [-4.18, 4.79, 31.22], [0.41, 1.63, 50.34], [3.36, 4.59, 49.55], [-1.61, 2.22, 48.82], [3.36, 4.59, 47.41], [-1.57, 2.27, 46.68], [0.46, 1.69, 45.96], [-1.53, 2.3, 44.49], [0.49, 1.72, 43.76], [3.38, 4.61, 43.03], [0.5, 1.72, 41.57], [3.39, 4.62, 40.84], [-1.54, 2.29, 40.11], [3.39, 4.62, 38.65], [-1.54, 2.3, 37.92], [0.48, 1.71, 37.2], [-1.52, 2.29, 35.7], [0.49, 1.74, 35.04], [3.45, 4.53, 34.27], [0.6, 1.78, 32.96], [3.48, 4.68, 32.19], [-1.42, 2.42, 31.51], [-4.8, 6.85, 50.34], [-6.2, 5.46, 49.55], [1.87, 3.09, 48.82], [-6.2, 5.46, 47.41], [1.91, 3.14, 46.68], [-4.75, 6.9, 45.96], [1.95, 3.17, 44.49], [-4.72, 6.93, 43.76], [-6.18, 5.48, 43.03], [-4.72, 6.94, 41.57], [-6.17, 5.48, 40.84], [1.93, 3.16, 40.11], [-6.17, 5.49, 38.65], [1.94, 3.17, 37.92], [-4.73, 6.93, 37.2], [1.92, 3.19, 35.71], [-4.62, 6.92, 34.98], [-5.98, 5.53, 34.16], [-4.44, 6.99, 32.67], [-6.16, 5.56, 32.06], [2.01, 3.29, 31.48]], "largest_force_eV_per_A": 0.028}, "notes_on_the_results": {"warnings": ["Spin–orbit coupling may close or invert PbSe's gap, so its edges may be out by a few tenths of an eV.", "The comparison with measurements had no search of the whole zone, and took every spin–orbit shift from r²SCAN, so it doesn't test how the edges of PbSe are found here."]}, "run_times": ["structure search with the learned potential PET-MAD and D3 (153 atoms): 331 s on 16 vCPUs (Intel Xeon).", "r²SCAN+rVV10 potentials and edges of a bulk crystal in our DFT code, 2 runs (2 to 3 atoms): 3 to 4 s each on 16 vCPUs (AMD EPYC).", "HSE06 band edges of a bulk crystal in our DFT code, 2 runs (2 to 3 atoms): 6 to 7 s each on 16 vCPUs (AMD EPYC, Intel Xeon).", "r²SCAN+rVV10 relaxation of a slab in our DFT code, 4 runs (48 to 153 atoms): 55 to 1,833 s each on 16 vCPUs (AMD EPYC, Intel Xeon).", "r²SCAN+rVV10 single point of a slab in our DFT code, 3 runs (48 to 153 atoms): 16 to 205 s each on 16 vCPUs (AMD EPYC, Intel Xeon).", "HSE06 band edges of PbSe, at listed points and over the zone, in our DFT code (2 atoms): 9 s on 16 vCPUs (Intel Xeon).", "HSE06 band edges of PbSe over the zone, without and with spin–orbit coupling, each started from r²SCAN, in our DFT code (2 atoms): 41 s on 16 vCPUs (Intel Xeon).", "HSE06 band edges of ZrO₂, at listed points and over the zone, in our DFT code (3 atoms): 10 s on 16 vCPUs (Intel Xeon)."]}